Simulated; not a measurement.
{"title": "Re dissolved in Ti₂AlC", "series": ["Guests in Ti₂AlC, between the sites", "Guests in Ti₂AlC, on the Al site", "Guests in Ti₂AlC, on the Ti site", "Re in conducting carbides, between the sites", "Re in conducting carbides, on a metal's site"], "method": "Plane-wave PAW DFT in our DFT code, in a neutral periodic cell of the ideal crystal, of fixed size, at 0 K, with no zero-point energy or spin–orbit coupling. The learned potential PET-OMat-S 1.0 proposed starting structures, and gives none of the values. r²SCAN relaxed them with quicker settings: a 2×2×2 k-mesh, a smearing of 0.2 eV, coarser grids, larger cores for a host's late metals, and plane waves that fade out around 390 eV. r²SCAN's energies are single points at those structures, on a 6×6×5 mesh (interpolated from a coarser one) with that cutoff at 450 eV and a search for lower electronic and magnetic states, and are extrapolated from a smearing of 0.1 eV to none. PBEsol, RPBE and optB86b-vdW gave single points on the coarse mesh, with spin only where r²SCAN has moments and with those structures stretched to each one's own lattice, and take r²SCAN's correction for the mesh.", "definitions": "A solution energy is that of putting one guest atom in the crystal, and is positive where that costs energy. The guest comes from hexagonal close-packed Re. A removed host atom joins its own pure element (hexagonal close-packed Ti; face-centred cubic Al; diamond), so energies for different sites aren't for one equilibrium. A relaxation volume is by how much the defect would swell the crystal at a fixed shape (which the bulk modulus also assumes), from the cell's pressure. The strain energy is roughly what that swelling would take off the solution energy, and hasn't been taken off.", "known_errors": "These solution energies haven't been checked against measurements. In tests, a final mesh 1.6 times as dense moved 9 solution energies by 0.03 eV on average (0.9% of their size, and 0.06 eV at most). Cells of twice the size moved 15 solution energies by 0.05 eV on average (1.4% of their size, and 0.19 eV at most). VASP in our DFT code's place moved 9 solution energies by 0.01 eV on average (0.3% of their size, and 0.03 eV at most).", "host": {"name": "Ti₂AlC", "structure": "layered MAX phase", "space_group": "P6_3/mmc (194)", "r²SCAN lattice constants, Å": [3.055, 3.055, 13.717], "r²SCAN bulk modulus, GPa": 147, "supercell": "128 sites, at least 12.22 Å from their images", "formation energy, eV per atom": {"r²SCAN": -0.83, "PBEsol": -0.77, "RPBE": -0.74, "optB86b-vdW": -0.77}, "r²SCAN mean Bader charges, e": {"Ti": 1.45, "Al": -0.82, "C": -2.07}}, "sites": {"on the Ti site": {"solution energy, eV": {"against pure Ti": {"r²SCAN": 0.89, "PBEsol": 0.7, "RPBE": 0.78, "optB86b-vdW": 0.78}}, "agreement": "r²SCAN, PBEsol, RPBE and optB86b-vdW put it from 0.70 to 0.89 eV, a spread of 21% of r²SCAN's value.", "in r²SCAN": {"guest's nearest atoms' distances, Å": {"C": [2.09, 2.09, 2.09]}, "guest's Bader charge, e": -0.43, "guest's Bader volume, Å³": 20.9, "guest's moment, μB": 0.0, "relaxation volume, Å³": -5.9, "those distances in the perfect crystal, Å": {"C": [2.1, 2.1, 2.1]}, "guest's distance from the site, Å": 0.01, "largest move of a host atom, Å": 0.07, "strain energy of the fixed cell, eV": 0.01, "atoms around the guest (x y z from it, Å)": "C 0.00 1.75 1.13; C -1.52 -0.88 1.14; C 1.52 -0.88 1.14; Al -1.48 0.85 -2.25; Al 1.48 0.85 -2.25; Al 0.00 -1.71 -2.26; Ti -1.53 0.88 2.28; Ti 1.53 0.88 2.28; Ti 0.00 -1.77 2.28; Ti -3.05 0.00 -0.03; Ti -1.53 2.64 -0.03; Ti -1.52 -2.64 -0.03; Ti 1.53 2.64 -0.03; Ti 3.05 0.00 -0.03; Ti 1.52 -2.64 -0.03"}}, "on the Al site": {"solution energy, eV": {"against pure Al": {"r²SCAN": 2.01, "PBEsol": 2.1, "RPBE": 2.02, "optB86b-vdW": 2.0}}, "agreement": "r²SCAN, PBEsol, RPBE and optB86b-vdW put it from 2.00 to 2.10 eV, a spread of 5% of r²SCAN's value.", "in r²SCAN": {"guest's nearest atoms' distances, Å": {"Ti": [2.75, 2.75, 2.76, 2.76, 3.05, 3.06], "Al": [2.76, 2.77, 3.03, 3.05, 3.23, 3.24]}, "guest's Bader charge, e": -2.55, "guest's Bader volume, Å³": 31.4, "guest's moment, μB": 0.0, "relaxation volume, Å³": -5.1, "those distances in the perfect crystal, Å": {"Ti": [2.89, 2.89, 2.89, 2.89, 2.89, 2.89], "Al": [3.05, 3.05, 3.05, 3.05, 3.05, 3.05]}, "guest's distance from the site, Å": 0.34, "largest move of a host atom, Å": 0.12, "strain energy of the fixed cell, eV": 0.01, "atoms around the guest (x y z from it, Å)": "Ti 0.29 1.56 -2.24; Ti 0.29 1.56 2.25; Ti -1.21 -1.05 -2.24; Ti -1.21 -1.05 2.25; Al -1.22 2.48 0.00; Al -2.76 -0.20 0.00; Al 1.80 2.44 0.00; Al -1.22 -2.79 0.00; Ti 1.78 -1.03 -2.26; Ti 1.78 -1.03 2.26; Al 3.23 -0.14 0.00; Al 1.72 -2.74 0.00"}}, "added, as an interstitial": {"solution energy, eV": {"r²SCAN": 1.65, "PBEsol": 1.84, "RPBE": 1.74, "optB86b-vdW": 1.68}, "agreement": "r²SCAN, PBEsol, RPBE and optB86b-vdW put it from 1.65 to 1.84 eV, a spread of 12% of r²SCAN's value.", "in r²SCAN": {"form": "The guest lies off the sites, 1.01 Å from the nearest. Empty or shared sites: Al (1.0 Å from the guest), Al (3.4 Å from the guest). An atom of Al lies off the sites, 2.4 Å from the guest. An atom of Al (4.1 Å from the guest) lies off the sites, 2.47 Å from an atom of Al.", "guest's nearest atoms' distances, Å": {"Al": [2.4, 2.47, 2.59, 2.83], "Ti": [2.63, 2.63, 2.8, 2.8]}, "guest's moment, μB": 0.0, "relaxation volume, Å³": 10.0, "atoms around the guest (x y z from it, Å)": "Al 1.60 -1.78 0.00; Al -1.53 1.94 0.00; Al 1.85 1.81 0.00; Ti -1.32 -0.10 2.28; Ti -1.32 -0.10 -2.28; Ti 1.71 -0.09 2.21; Ti 1.71 -0.09 -2.21; Al -2.66 -0.95 0.00; Ti 0.20 2.51 -2.26; Ti 0.20 2.51 2.26", "strain energy of the fixed cell, eV": 0.03}}}, "run_times": ["r²SCAN relaxation of the perfect supercell, in our DFT code (128 atoms): 74 s on 16 vCPUs (AMD EPYC).", "r²SCAN single points at the full cutoff, on the fine mesh with a search for lower electronic states, and on the coarse mesh, in our DFT code (128 atoms): 404 s on 32 vCPUs (AMD EPYC).", "single points in PBEsol, RPBE, optB86b-vdW, in our DFT code (128 atoms): 131 s on 8 vCPUs (AMD EPYC).", "relaxations of a reference crystal or molecule in each functional, in our DFT code, 10 runs (1 to 8 atoms): 5 to 40 s each on 8 vCPUs (AMD EPYC).", "a search for single sites' forms with the learned potential PET-OMat-S 1.0, which only proposes structures, 2 runs (128 atoms): 81 to 95 s each on 4 vCPUs (AMD EPYC).", "r²SCAN relaxations of one site, in our DFT code, 2 runs (128 atoms): 306 to 660 s each on 8 vCPUs (AMD EPYC 9755).", "r²SCAN single points at the full cutoff, on the fine mesh with a search for lower electronic states, and on the coarse mesh, in our DFT code, 7 runs (128 to 129 atoms): 27 to 59 s each on one H100.", "single points in PBEsol, RPBE, optB86b-vdW, in our DFT code, 3 runs (128 to 129 atoms): 11 to 46 s each on one H100.", "a search for forms and paths with the learned potential PET-OMat-S 1.0, which only proposes structures, 2 runs (129 atoms): 1,353 to 1,557 s each on 8 vCPUs (AMD EPYC).", "a stretch of the search for the lowest path, which is many r²SCAN relaxations and elastic bands, in our DFT code (129 atoms): 2,671 s on one H100."]}